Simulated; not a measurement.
{"series": "Paramagnetic pairs with an interstitial H in zinc-blende GaP, at the charge 0", "what_changes": "its partner (a small v is a vacancy)", "about": "These values are gathered from the members' own records, and the series may have further members that aren't given here. A pair of members is compared in the methods that have both. The methods disagree on it if two put it in opposite orders, each by more than any stated margin, and it's otherwise too close to tell if one is within that margin. Signs are counted likewise. A percentage is null where the mean size is within the margin. Agreement between methods doesn't show that they're right.", "quantities": [{"quantity": "the principal hyperfine coupling of ⁶⁹Ga, for the shell and along the axis where it's largest in HSE06, in MHz", "methods_and_checks": ["These are calculated by DFT in VASP, in HSE06, a dielectric-dependent PBE0, r²SCAN and PBEsol, all at HSE06's static structure, with no spin–orbit coupling. Even in the hybrids, a small isotropic part can be off by tens of per cent or more for that reason, as each record's tests on radicals show. Each cell has one k-point. For the same spin density a coupling goes as 1/S. Against measured couplings, HSE06's median error in size was 7% for nuclei other than transition-metal guests' own, which passed our check, and 39% for those, which missed it: d³ and d⁵ ions were too small, and the d⁷ and d⁸ ions of Co, Ni and Cu too large."], "members": [{"member": "N_P, S = 1/2", "HSE06": 1338.0, "DD-PBE0": 1215.0, "r²SCAN": 1281.0, "PBEsol": 1034.0}, {"member": "v_Ga, S = 1", "HSE06": -26.2, "DD-PBE0": -21.3, "r²SCAN": -23.7, "PBEsol": -15.1}], "agreement": {"margin": 1.0, "all methods": {"on_each_member's_sign": {"agree": 2, "disagree": 0}, "on_each_pair's_order": {"agree": 1, "disagree": 0}}, "DD-PBE0 against HSE06": {"on_each_member's_sign": {"agree": 2, "disagree": 0}, "on_each_pair's_order": {"agree": 1, "disagree": 0}, "mean_difference": -59.0, "mean_absolute_difference_as_percent_of_the_mean_size": 9.4, "mean_absolute_difference_in_changes_between_members_as_percent_of_their_mean_size": 9.4}, "r²SCAN against HSE06": {"on_each_member's_sign": {"agree": 2, "disagree": 0}, "on_each_pair's_order": {"agree": 1, "disagree": 0}, "mean_difference": -27.2, "mean_absolute_difference_as_percent_of_the_mean_size": 4.4, "mean_absolute_difference_in_changes_between_members_as_percent_of_their_mean_size": 4.4}, "PBEsol against HSE06": {"on_each_member's_sign": {"agree": 2, "disagree": 0}, "on_each_pair's_order": {"agree": 1, "disagree": 0}, "mean_difference": -146.0, "mean_absolute_difference_as_percent_of_the_mean_size": 23.1, "mean_absolute_difference_in_changes_between_members_as_percent_of_their_mean_size": 23.1}}}, {"quantity": "the principal hyperfine coupling of ³¹P, for the shell and along the axis where it's largest in HSE06, in MHz", "methods_and_checks": ["These are calculated by DFT in VASP, in HSE06, a dielectric-dependent PBE0, r²SCAN and PBEsol, all at HSE06's static structure, with no spin–orbit coupling. Even in the hybrids, a small isotropic part can be off by tens of per cent or more for that reason, as each record's tests on radicals show. Each cell has one k-point. For the same spin density a coupling goes as 1/S. Against measured couplings, HSE06's median error in size was 7% for nuclei other than transition-metal guests' own, which passed our check, and 39% for those, which missed it: d³ and d⁵ ions were too small, and the d⁷ and d⁸ ions of Co, Ni and Cu too large."], "members": [{"member": "N_P, S = 1/2", "HSE06": 82.7, "DD-PBE0": 77.8, "r²SCAN": 91.8, "PBEsol": 68.4}, {"member": "v_Ga, S = 1", "HSE06": 362.0, "DD-PBE0": 312.0, "r²SCAN": 355.0, "PBEsol": 269.0}], "agreement": {"margin": 1.0, "all methods": {"on_each_member's_sign": {"agree": 2, "disagree": 0}, "on_each_pair's_order": {"agree": 1, "disagree": 0}}, "DD-PBE0 against HSE06": {"on_each_member's_sign": {"agree": 2, "disagree": 0}, "on_each_pair's_order": {"agree": 1, "disagree": 0}, "mean_difference": -27.5, "mean_absolute_difference_as_percent_of_the_mean_size": 12.3, "mean_absolute_difference_in_changes_between_members_as_percent_of_their_mean_size": 16.1}, "r²SCAN against HSE06": {"on_each_member's_sign": {"agree": 2, "disagree": 0}, "on_each_pair's_order": {"agree": 1, "disagree": 0}, "mean_difference": 1.05, "mean_absolute_difference_as_percent_of_the_mean_size": 3.6, "mean_absolute_difference_in_changes_between_members_as_percent_of_their_mean_size": 5.8}, "PBEsol against HSE06": {"on_each_member's_sign": {"agree": 2, "disagree": 0}, "on_each_pair's_order": {"agree": 1, "disagree": 0}, "mean_difference": -53.6, "mean_absolute_difference_as_percent_of_the_mean_size": 24.1, "mean_absolute_difference_in_changes_between_members_as_percent_of_their_mean_size": 28.2}}}]}